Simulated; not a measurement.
{"series": "On the (111) face of a bixbyite oxide, Al(CH₃)₃ converts the oxide: a metal atom leaves with CH₃ ligands, and the rest of the reagent stays", "what_changes": "the compound", "about": "These values are gathered from the members' own records, and the series may have further members that aren't given here. A pair of members is compared in the methods that have both. The methods disagree on it if two put it in opposite orders, each by more than any stated margin, and it's otherwise too close to tell if one is within that margin. Signs are counted likewise. A percentage is null where the mean size is within the margin. Agreement between methods doesn't show that they're right.", "quantities": [{"quantity": "the energy of the conversion, in eV", "methods_and_checks": ["A model of a step in thermal atomic layer etching. Materials and reagents are varied systematically, so this pair needn't be a known or workable etch. Each value is the energy of its equation's right side less the left, so a large positive one is a very unfavourable step. What isn't in square brackets is a gas. Each gas is the one written molecule, though some would condense or form dimers, as those of Al and Ga do strongly. A conversion counts from the free reagent and the bare surface, so it includes the binding of all that stays. The merely adsorbed reagent may lie far lower, so a negative value doesn't show that the oxide is etched. Plane-wave PAW DFT, with no zero-point terms. Learned potentials proposed the structures, r²SCAN+rVV10 converged them, and any other method is a single point on those. RPBE has no dispersion term, so can put a state that dispersion binds, as it does a large adsorbed molecule, far too high. This sort of step hasn't been checked against measurements on surfaces. With two or more ligands on the atom, one search alone can miss a far lower form. "], "members": [{"member": "In₂O₃", "note": "[surface] + Al(CH₃)₃ → [converted surface] + In(CH₃)₃.", "r²SCAN+rVV10": -1.47, "HSE06-D3(BJ)": -1.54, "rev-vdW-DF2": -1.7, "RPBE": -1.77, "ωB97M-V": -1.61}, {"member": "Sc₂O₃", "note": "[surface] + Al(CH₃)₃ → [converted surface] + Sc(CH₃)₃.", "r²SCAN+rVV10": 3.04, "HSE06-D3(BJ)": 3.17, "rev-vdW-DF2": 3.02, "RPBE": 2.81, "ωB97M-V": 3.0}, {"member": "Y₂O₃", "note": "[surface] + Al(CH₃)₃ → [converted surface] + Y(CH₃)₃.", "r²SCAN+rVV10": 3.5, "HSE06-D3(BJ)": 3.67, "rev-vdW-DF2": 3.45, "RPBE": 3.19, "ωB97M-V": 3.57}], "agreement": {"margin": 0.03, "all methods but RPBE": {"on_each_member's_sign": {"agree": 3, "disagree": 0}, "on_each_pair's_order": {"agree": 3, "disagree": 0}}, "all methods": {"on_each_member's_sign": {"agree": 3, "disagree": 0}, "on_each_pair's_order": {"agree": 3, "disagree": 0}}, "HSE06-D3(BJ) against r²SCAN+rVV10": {"on_each_member's_sign": {"agree": 3, "disagree": 0}, "on_each_pair's_order": {"agree": 3, "disagree": 0}, "mean_difference": 0.0767, "mean_absolute_difference_as_percent_of_the_mean_size": 4.6, "mean_absolute_difference_in_changes_between_members_as_percent_of_their_mean_size": 4.8}, "rev-vdW-DF2 against r²SCAN+rVV10": {"on_each_member's_sign": {"agree": 3, "disagree": 0}, "on_each_pair's_order": {"agree": 3, "disagree": 0}, "mean_difference": -0.1, "mean_absolute_difference_as_percent_of_the_mean_size": 3.7, "mean_absolute_difference_in_changes_between_members_as_percent_of_their_mean_size": 4.2}, "ωB97M-V against r²SCAN+rVV10": {"on_each_member's_sign": {"agree": 3, "disagree": 0}, "on_each_pair's_order": {"agree": 3, "disagree": 0}, "mean_difference": -0.0367, "mean_absolute_difference_as_percent_of_the_mean_size": 3.1, "mean_absolute_difference_in_changes_between_members_as_percent_of_their_mean_size": 4.2}, "RPBE against r²SCAN+rVV10": {"on_each_member's_sign": {"agree": 3, "disagree": 0}, "on_each_pair's_order": {"agree": 3, "disagree": 0}, "mean_difference": -0.28, "mean_absolute_difference_as_percent_of_the_mean_size": 10.5, "mean_absolute_difference_in_changes_between_members_as_percent_of_their_mean_size": 1.6}}}]}